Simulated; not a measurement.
{"formula": "TlAtBr4", "space_group": "C2/c", "property": "Bader charges", "method": {"name": "r²SCAN+rVV10, with Bader's analysis of the density", "program": "our DFT code", "known_error": "In our tests on over 100 crystals, our DFT code's and VASP's mean charges of an element differed by 0.01 e in the median, and by about 0.3 e at most, in perchlorates, where our DFT code's match a calculation with all the electrons."}, "notes": ["A Bader charge is not an oxidation state: in a salt it's usually smaller, and in an alloy it also counts how the atoms share the space.", "Our own script averages the atoms' charges, and gives any maximum of the density on a bond between two like atoms of a non-metal or metalloid to those atoms.", "The values leave out spin–orbit coupling.", "The remaining notes are on the crystal's structure and ground state.", "Nearly all the compounds of At from which the hull is built are copies of like elements' compounds, so a missing competing phase is likelier than usual.", "Spin–orbit coupling, left out unless a result names it, is strong in At. In our r²SCAN tests it raised four astatides' formation energies by 0.2 eV per At atom, lowered KAtF₄'s by as much, and narrowed the astatides' gaps by up to 0.9 eV.", "The ground state's two gaps alone don't show whether spin–orbit coupling has inverted the bands.", "Without spin–orbit coupling, the gap in r²SCAN+rVV10 of a halide of Tl or Pb is typically about 10% too narrow.", "With spin–orbit coupling a gap in r²SCAN+rVV10 is usually too narrow, unless the bands are inverted, so it needn't be nearer the real one than the gap without."], "caution": "The crystal's structure or ground state is in some doubt; see the notes after the results.", "values": {"mean_charges_e": {"Tl": 1.12, "At": 0.38, "Br": -0.38}, "mean_basin_volumes_Å3": {"Tl": 19.8, "At": 48.1, "Br": 37.1}}, "structure": {"cell": {"a": 7.828, "b": 18.316, "c": 6.883, "beta": 94.59}, "sites": [["Tl", "4e", 0, 0.0504, 0.25], ["At", "4e", 0, 0.6585, 0.25], ["Br", "8f", 0.1708, 0.1625, 0.0711], ["Br", "8f", 0.2167, 0.0491, 0.593]], "relaxed_in": "r²SCAN+rVV10", "starting_structure": "a guess, made by putting other elements into another crystal's structure, with its cell estimated from like compounds, by learned potentials and a fit to DFT's volumes"}, "ground_state": {"method": "r²SCAN+rVV10", "program": "our DFT code", "energy_above_hull_meV_per_atom": 52, "magnetic_order": "none"}, "notes_on_the_results": {"notes": ["The basins leave out 12% of the cell, where the density is under 0.001 electrons per bohr³.", "The remaining notes are on the crystal's structure and ground state.", "The crystal's relaxation moved far from the starting structure."]}, "run_times": {"this_property": ["Our DFT code, r²SCAN+rVV10 single point with Bader charges (12 atoms, 80 k-points): 10 s on 16 vCPUs (AMD EPYC)."]}}